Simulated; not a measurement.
{"series": "Ti clusters on monolayer WSe₂", "what_changes": "the number of atoms", "about": "These values are gathered from the members' own records, and the series may have further members that aren't given here. A pair of members is compared in the methods that have both. The methods disagree on it if two put it in opposite orders, each by more than any stated margin, and it's otherwise too close to tell if one is within that margin. Signs are counted likewise. A percentage is null where the mean size is within the margin. Agreement between methods doesn't show that they're right.", "quantities": [{"quantity": "heaped less flat, for the whole cluster (positive if flat is lower), in eV", "methods_and_checks": ["Slab DFT in our DFT code, on the lowest flat and heaped clusters that a search with learned potentials and DFT found. Each semilocal method relaxed those, and any hybrid's or VASP's values are single points. A positive binding is a gain. One that breaks or much stretches a bond of the slab counts as reacted, and is used only where no other was found, or where most clusters react. A cluster is heaped if an atom sits on top of others, or stands over 1.2 Å above one and clearly further from the slab, so an upright one counts. Any other is called flat, and can be tilted, puckered or even three-dimensional. Either may be a saddle. This method missed our own marks against measurements. In r²SCAN+rVV10, dimers' binding on metals had a median error of 47% (0.09 eV; always guessing the measured median gives 34%), too strong in 6 of 14, with the right sign in 10 of 11 changes over 0.1 eV. Lone atoms' binding, nearly all on metals, had a median error of 26% (0.53 eV; always guessing the measured median gives 15%), too strong in 21 of 26, with the right sign in 48 of 62 changes over 0.1 eV. Whether the flat cluster of six is the lower gave the observed wetting in 50 of 59 pairs, and wrongly said 'wets' in 9 and 'does not wet' in 0, while guessing that metals alone are wetted gets 50. No nitride, silica or passivated face was among these. The search can miss a form's lowest cluster, and the slab, its mesh or a sheet's cell can be too small. A search of twice the effort from another seed, on 25 random pairs whose surface mostly stays intact, ended over 0.1 eV lower for 8 of 129 structures and as much higher for 1 (by at most 1.2 eV, or 11% of that one's binding against free atoms). It found 6 forms that the first hadn't, and missed 3. With a denser mesh (and a metal one layer thicker) or a wider sheet, the binding per atom of 12 clusters of four against free atoms moved by at most 0.09 eV (2%). Heaped less flat moved by at most 0.11 eV (10% of its mean size), but for one case whose new search missed the lowest heap, by 2.0 eV."], "members": [{"member": "2 atoms", "note": "Its own record lists doubts.", "r²SCAN+rVV10": 0.76, "PBEsol": 1.21, "rev-vdW-DF2": 0.77, "HSE06+D3(BJ)": 0.85}, {"member": "3 atoms", "note": "A reacted structure lies 3.3 eV lower in r²SCAN+rVV10. Its own record lists doubts.", "r²SCAN+rVV10": 1.95, "PBEsol": 2.52, "rev-vdW-DF2": 2.0}, {"member": "4 atoms", "note": "Its own record lists doubts.", "r²SCAN+rVV10": -0.53, "PBEsol": -0.47, "rev-vdW-DF2": -0.68, "HSE06+D3(BJ)": -0.27}, {"member": "5 atoms", "note": "A reacted structure lies 2.7 eV lower in r²SCAN+rVV10. Its own record lists doubts.", "r²SCAN+rVV10": -0.89, "PBEsol": -0.56, "rev-vdW-DF2": -0.85}, {"member": "6 atoms", "note": "Its flat form's atoms differ in height by 1.2 Å, so that form isn't a level layer. A reacted structure lies 1.7 eV lower in r²SCAN+rVV10. Its own record lists doubts.", "PBEsol": -1.05, "rev-vdW-DF2": -1.08, "HSE06+D3(BJ)": -1.05}]}, {"quantity": "binding of the last atom, against a lone adatom, in eV", "methods_and_checks": ["Slab DFT in our DFT code, on the lowest flat and heaped clusters that a search with learned potentials and DFT found. Each semilocal method relaxed those, and any hybrid's or VASP's values are single points. A positive binding is a gain. One that breaks or much stretches a bond of the slab counts as reacted, and is used only where no other was found, or where most clusters react. A cluster is heaped if an atom sits on top of others, or stands over 1.2 Å above one and clearly further from the slab, so an upright one counts. Any other is called flat, and can be tilted, puckered or even three-dimensional. Either may be a saddle. This method missed our own marks against measurements. In r²SCAN+rVV10, dimers' binding on metals had a median error of 47% (0.09 eV; always guessing the measured median gives 34%), too strong in 6 of 14, with the right sign in 10 of 11 changes over 0.1 eV. Lone atoms' binding, nearly all on metals, had a median error of 26% (0.53 eV; always guessing the measured median gives 15%), too strong in 21 of 26, with the right sign in 48 of 62 changes over 0.1 eV. Whether the flat cluster of six is the lower gave the observed wetting in 50 of 59 pairs, and wrongly said 'wets' in 9 and 'does not wet' in 0, while guessing that metals alone are wetted gets 50. No nitride, silica or passivated face was among these. The search can miss a form's lowest cluster, and the slab, its mesh or a sheet's cell can be too small. A search of twice the effort from another seed, on 25 random pairs whose surface mostly stays intact, ended over 0.1 eV lower for 8 of 129 structures and as much higher for 1 (by at most 1.2 eV, or 11% of that one's binding against free atoms). It found 6 forms that the first hadn't, and missed 3. With a denser mesh (and a metal one layer thicker) or a wider sheet, the binding per atom of 12 clusters of four against free atoms moved by at most 0.09 eV (2%). Heaped less flat moved by at most 0.11 eV (10% of its mean size), but for one case whose new search missed the lowest heap, by 2.0 eV."], "members": [{"member": "2 atoms", "note": "Its own record lists doubts.", "r²SCAN+rVV10": 0.9, "HSE06+D3(BJ)": 0.88}, {"member": "3 atoms", "note": "A reacted structure lies 3.3 eV lower in r²SCAN+rVV10. Its own record lists doubts.", "r²SCAN+rVV10": 2.43}, {"member": "4 atoms", "note": "Its own record lists doubts.", "r²SCAN+rVV10": 1.51}, {"member": "5 atoms", "note": "A reacted structure lies 2.7 eV lower in r²SCAN+rVV10. Its own record lists doubts.", "r²SCAN+rVV10": 1.78}, {"member": "6 atoms", "note": "Its flat form's atoms differ in height by 1.2 Å, so that form isn't a level layer. A reacted structure lies 1.7 eV lower in r²SCAN+rVV10. Its own record lists doubts.", "r²SCAN+rVV10": 1.97}]}, {"quantity": "energy per atom over the bulk metal, in eV", "methods_and_checks": ["Slab DFT in our DFT code, on the lowest flat and heaped clusters that a search with learned potentials and DFT found. Each semilocal method relaxed those, and any hybrid's or VASP's values are single points. A positive binding is a gain. One that breaks or much stretches a bond of the slab counts as reacted, and is used only where no other was found, or where most clusters react. A cluster is heaped if an atom sits on top of others, or stands over 1.2 Å above one and clearly further from the slab, so an upright one counts. Any other is called flat, and can be tilted, puckered or even three-dimensional. Either may be a saddle. This method missed our own marks against measurements. In r²SCAN+rVV10, dimers' binding on metals had a median error of 47% (0.09 eV; always guessing the measured median gives 34%), too strong in 6 of 14, with the right sign in 10 of 11 changes over 0.1 eV. Lone atoms' binding, nearly all on metals, had a median error of 26% (0.53 eV; always guessing the measured median gives 15%), too strong in 21 of 26, with the right sign in 48 of 62 changes over 0.1 eV. Whether the flat cluster of six is the lower gave the observed wetting in 50 of 59 pairs, and wrongly said 'wets' in 9 and 'does not wet' in 0, while guessing that metals alone are wetted gets 50. No nitride, silica or passivated face was among these. The search can miss a form's lowest cluster, and the slab, its mesh or a sheet's cell can be too small. A search of twice the effort from another seed, on 25 random pairs whose surface mostly stays intact, ended over 0.1 eV lower for 8 of 129 structures and as much higher for 1 (by at most 1.2 eV, or 11% of that one's binding against free atoms). It found 6 forms that the first hadn't, and missed 3. With a denser mesh (and a metal one layer thicker) or a wider sheet, the binding per atom of 12 clusters of four against free atoms moved by at most 0.09 eV (2%). Heaped less flat moved by at most 0.11 eV (10% of its mean size), but for one case whose new search missed the lowest heap, by 2.0 eV."], "members": [{"member": "2 atoms", "note": "Its own record lists doubts.", "r²SCAN+rVV10": 2.89, "PBEsol": 2.99, "rev-vdW-DF2": 2.96}, {"member": "3 atoms", "note": "A reacted structure lies 3.3 eV lower in r²SCAN+rVV10. Its own record lists doubts.", "r²SCAN+rVV10": 2.23, "PBEsol": 2.11, "rev-vdW-DF2": 2.12}, {"member": "4 atoms", "note": "Its own record lists doubts.", "r²SCAN+rVV10": 2.12, "PBEsol": 2.13}, {"member": "5 atoms", "note": "A reacted structure lies 2.7 eV lower in r²SCAN+rVV10. Its own record lists doubts.", "r²SCAN+rVV10": 2.01, "PBEsol": 2.01, "rev-vdW-DF2": 1.96}, {"member": "6 atoms", "note": "Its flat form's atoms differ in height by 1.2 Å, so that form isn't a level layer. A reacted structure lies 1.7 eV lower in r²SCAN+rVV10. Its own record lists doubts.", "r²SCAN+rVV10": 1.9, "PBEsol": 1.88, "rev-vdW-DF2": 1.84}]}]}